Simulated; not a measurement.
{"series": "Adsorption of O on bare HfO₂", "what_changes": "its form and face", "about": "These values are gathered from the members' own records, and the series may have further members that aren't given here. A pair of members is compared in the methods that have both. The methods disagree on it if two put it in opposite orders, each by more than any stated margin, and it's otherwise too close to tell if one is within that margin. Signs are counted likewise. A percentage is null where the mean size is within the margin. Agreement between methods doesn't show that they're right.", "quantities": [{"quantity": "adsorption energy, in eV", "methods_and_checks": ["Plane-wave PAW DFT, with one adsorbate in a periodic slab's cell. A learned potential proposed the poses, r²SCAN+rVV10 relaxed the best, and the other functionals took its lowest structure, which they relaxed again on metals and left as it was elsewhere, so another form may be lower in them. Each value is for the lowest structure found in which the adsorbate stays whole, counted from the clean slab and the free adsorbate, and is negative for binding. A member that reacted in every start, or in effect in its lowest structure, is missing. Reactions weren't searched for and no barrier was calculated, so a member with no remark on a lower product may be only metastable too. Members can also differ in their cell, as each one's coverage shows, and unlike surfaces in their slab's thickness and in how fully they're ended."], "members": [{"member": "bare monoclinic HfO₂(-111)", "note": "0.8 per nm²; O bonded to the surface's Hf at 2.18 Å; its class is unchecked against measurements", "r²SCAN+rVV10": -2.71, "rev-vdW-DF2": -2.94, "RPBE-D3": -2.47, "HSE06-D3": -2.49, "ωB97M-V": -2.55}, {"member": "bare monoclinic HfO₂(001)", "note": "0.9 per nm²; O bonded to the surface's Hf at 2.09 Å; counted from a metastable form of the clean slab; its class is unchecked against measurements", "r²SCAN+rVV10": -3.0, "rev-vdW-DF2": -3.22, "RPBE-D3": -2.74, "HSE06-D3": -2.82, "ωB97M-V": -2.88}, {"member": "bare amorphous HfO₂", "note": "0.8 per nm²; O bonded to the surface's Hf at 2.18 Å; its class is unchecked against measurements", "r²SCAN+rVV10": -2.85, "rev-vdW-DF2": -3.08, "RPBE-D3": -2.53, "HSE06-D3": -2.61, "ωB97M-V": -2.73}], "agreement": {"margin": 0.05, "all methods": {"on_each_member's_sign": {"agree": 3, "disagree": 0}, "on_each_pair's_order": {"agree": 3, "disagree": 0}}, "rev-vdW-DF2 against r²SCAN+rVV10": {"on_each_member's_sign": {"agree": 3, "disagree": 0}, "on_each_pair's_order": {"agree": 3, "disagree": 0}, "mean_difference": -0.227, "mean_absolute_difference_as_percent_of_the_mean_size": 7.9, "mean_absolute_difference_in_changes_between_members_as_percent_of_their_mean_size": 3.4}, "RPBE-D3 against r²SCAN+rVV10": {"on_each_member's_sign": {"agree": 3, "disagree": 0}, "on_each_pair's_order": {"agree": 3, "disagree": 0}, "mean_difference": 0.273, "mean_absolute_difference_as_percent_of_the_mean_size": 9.6, "mean_absolute_difference_in_changes_between_members_as_percent_of_their_mean_size": 27.6}, "HSE06-D3 against r²SCAN+rVV10": {"on_each_member's_sign": {"agree": 3, "disagree": 0}, "on_each_pair's_order": {"agree": 3, "disagree": 0}, "mean_difference": 0.213, "mean_absolute_difference_as_percent_of_the_mean_size": 7.5, "mean_absolute_difference_in_changes_between_members_as_percent_of_their_mean_size": 20.7}, "ωB97M-V against r²SCAN+rVV10": {"on_each_member's_sign": {"agree": 3, "disagree": 0}, "on_each_pair's_order": {"agree": 3, "disagree": 0}, "mean_difference": 0.133, "mean_absolute_difference_as_percent_of_the_mean_size": 4.7, "mean_absolute_difference_in_changes_between_members_as_percent_of_their_mean_size": 13.8}}}]}